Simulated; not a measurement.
{"series": "Thermal ALD from Co(EtCp)2 and SiH4", "what_changes": "the film or its face", "about": "These values are gathered from the members' own records, and the series may have further members that aren't given here. A pair of members is compared in the methods that have both. The methods disagree on it if two put it in opposite orders, each by more than any stated margin, and it's otherwise too close to tell if one is within that margin. Signs are counted likewise. A percentage is null where the mean size is within the margin. Agreement between methods doesn't show that they're right.", "quantities": [{"quantity": "the lowest temperature at which the precursor by itself goes on depositing its metal, or a carbide, nitride, oxide or phosphide of it, in K", "methods_and_checks": ["Our own mean-field simulations of thermal ALD on one face of the film, every 25 °C from 50 to 650 °C, with rate constants from plane-wave DFT: rev-vdW-DF2's structures and vibrations, and each functional's single points. Doses are 10 Pa of the precursor for 2 s and 100 Pa of each co-reactant for 10 s. optB88-vdW is close kin to rev-vdW-DF2, and RPBE has no dispersion, which can give a molecule a false barrier to landing. The model has only the film's own surface and buries free carbon only where a quantity says so, so it can miss the decomposition that ends a real window. It assumes that by-products never return, so that an uphill cycle can run, that a dose of Si or B limits itself, and that just one layer of a compound film can react in a cycle, and mixes freely. It also assumes that H and a co-reactant's own species don't crowd the precursor's, though in DFT's layers they do. Many windows rest on that, so a note gives rev-vdW-DF2's value with shared crowding where it differs. Each cycle has its own list of steps, whose choice can change a carbon-bearing precursor's growth hundreds of times, and decide whether there is any. A full layer can jam, since a step's products need their whole size in it, which can give a false lack of growth. Growth can be very sensitive to those sizes: making one residue 7% smaller cut one cycle's a hundredfold, and giving fragments that differ only in H their own sizes, in place of one, moved some onsets by over 200 K, in several functionals alike. Growth counts as the film's where it's near its composition, the precursor doesn't go on depositing with its residues, and no one foreign solid stays favoured, with over one atom a nm² of its foreign elements on the face, through all the doses (in unlimited growth, the precursor's) of the last cycle, or of most of the last ones where they swing. One usually is after some dose, so a real film may be impure. Growth doesn't count as self-limited where a longer dose of the precursor, or of a co-reactant with Al or Zn, was found to raise the deposit steeply, to several layers. All four functionals put every checked deposition from a halide, a carbonyl or RuO4 too far uphill, by about half of its enthalpy's mean size, so a lack of growth, or etching, may be false even where they agree. This model missed our pass mark against published processes (70% of each outcome right, and temperatures within 50 K, better than guessing their median and 75% in order). So did an earlier version, whose cases guided its changes. It ran at its own doses, on flat faces, and is fitted to no case, but wasn't built blind to any. Growth counted, self-limited or not, at any temperature that the paper tried, unless one foreign solid stayed favoured. The figures are rev-vdW-DF2's. Its new cases are too few for a pass. Of 6 processes that grew the metal, it grew it in 3, but all of those are just old cases with one more dose. In 6 that grew an oxide or a nitride, it grew no metal, but nothing else either. For 7 precursors, its temperatures of decomposition were a mean 219 K from the published ones (42% of the absolute temperature; +162 K with its sign), or 120 K (23%; +40 K) if their carbon can become graphite, against 85 K for guessing their median. Many of the published ones are only upper bounds, and one is disputed. On the old cases, which are no test of the changes, it grew the metal in 19 of the 24 that did (RPBE in 4, and rev-vdW-DF2 in 2 if every adsorbate crowds every other), and wrongly in 3 of the 11 that didn't. It was off by 78 K (16%; +58 K) in 18 lowest reported temperatures of growth, against 47 K for guessing, and by 267 K (50%; +255 K) in 8 of decomposition, or 126 K (24%; +37 K) with graphite, against 86 K. Temperatures outside 50 to 650 °C count as those ends, and without graphite 9 of the 15 precursors didn't decompose below 650 °C. Most of the processes that grew the metal burn the ligands of Ru, Rh or Ir, and none confirms the model's growth from a chloride, or of a silicide or an aluminide. The model also missed our pass mark on published processes for Co, Cu, Ni, Pt, W and four nitrides, with no silicide or aluminide among them. They were listed beforehand, but the model was then changed after runs on closely related cycles, and a few weren't calculated. In rev-vdW-DF2 it grew the metal in 13 of 15 that did (7 if every adsorbate crowds every other, and 4 in RPBE), though two of those were only a Cu precursor's own decomposition. The count stayed at 13 until more of nitrogen's steps were added, which made it 14, but that came after these results had been seen, so the gain is no test. It grew the metal in just 2 of 12 more that had been set aside as poorer tests. It grew a conducting nitride in 2 of 10 that did, and only from 450 °C. Of 28 that gave an oxide, another nitride or nothing, it wrongly grew the conductor in 11 (4 with that crowding), and nothing in 14. With O₂ or O₃ as the only co-reactant, all 12 processes of Co, Cu, Ni and W really gave oxides, but it gave the metal in 7. It was off by a mean 122 K (23% of the absolute temperature; +89 K with its sign) in 11 lowest reported temperatures of growth, most of all on the nitrides, against 79 K for guessing their median. In 11 temperatures of decomposition, many only bounds and none on Cu or Ni, it was off by 264 K (51%; +264 K), or 135 K (26%; +84 K) with graphite, against 66 K. Those figures count as 650 °C the 2 that didn't grow below that, and the 7 that didn't decompose (1 with graphite)."], "members": [{"member": "CoSi₂(110)", "note": "No temperature can be given in rev-vdW-DF2, r²SCAN+rVV10 and RPBE. Any metal from the precursor by itself grows at this compound face's rates, though it would soon cover the face, so such growth may be false. The precursor's carbon has no sink in the model's main runs, so any that stays shuts the face, and limits the growth by assumption. A lack of deposition by the precursor alone, or a window's upper end, is therefore no sign that it's stable. In the other limit, if its carbon can also become graphite with no barrier, which may be too easy, the precursor alone first goes on depositing at 400 °C in rev-vdW-DF2. Only bare C atoms and chains become graphite, so any other fragments can jam the face, and delay that by over 100 K.", "optB88-vdW": 798.0}, {"member": "CoSi₂(111)", "note": "No temperature can be given in RPBE. With shared crowding, 698 K. Any metal from the precursor by itself grows at this compound face's rates, though it would soon cover the face, so such growth may be false. The precursor's carbon has no sink in the model's main runs, so any that stays shuts the face, and limits the growth by assumption. A lack of deposition by the precursor alone, or a window's upper end, is therefore no sign that it's stable. In the other limit, if its carbon can also become graphite with no barrier, which may be too easy, the precursor alone first goes on depositing at 350 °C in rev-vdW-DF2. Only bare C atoms and chains become graphite, so any other fragments can jam the face, and delay that by over 100 K.", "rev-vdW-DF2": 723.0, "r²SCAN+rVV10": 873.0, "optB88-vdW": 648.0}]}, {"quantity": "the lowest temperature at which one dose of the precursor by itself leaves a C atom a nm² in broken ligands, in K", "methods_and_checks": ["Our own mean-field simulations of thermal ALD on one face of the film, every 25 °C from 50 to 650 °C, with rate constants from plane-wave DFT: rev-vdW-DF2's structures and vibrations, and each functional's single points. Doses are 10 Pa of the precursor for 2 s and 100 Pa of each co-reactant for 10 s. optB88-vdW is close kin to rev-vdW-DF2, and RPBE has no dispersion, which can give a molecule a false barrier to landing. The model has only the film's own surface and buries free carbon only where a quantity says so, so it can miss the decomposition that ends a real window. It assumes that by-products never return, so that an uphill cycle can run, that a dose of Si or B limits itself, and that just one layer of a compound film can react in a cycle, and mixes freely. It also assumes that H and a co-reactant's own species don't crowd the precursor's, though in DFT's layers they do. Many windows rest on that, so a note gives rev-vdW-DF2's value with shared crowding where it differs. Each cycle has its own list of steps, whose choice can change a carbon-bearing precursor's growth hundreds of times, and decide whether there is any. A full layer can jam, since a step's products need their whole size in it, which can give a false lack of growth. Growth can be very sensitive to those sizes: making one residue 7% smaller cut one cycle's a hundredfold, and giving fragments that differ only in H their own sizes, in place of one, moved some onsets by over 200 K, in several functionals alike. Growth counts as the film's where it's near its composition, the precursor doesn't go on depositing with its residues, and no one foreign solid stays favoured, with over one atom a nm² of its foreign elements on the face, through all the doses (in unlimited growth, the precursor's) of the last cycle, or of most of the last ones where they swing. One usually is after some dose, so a real film may be impure. Growth doesn't count as self-limited where a longer dose of the precursor, or of a co-reactant with Al or Zn, was found to raise the deposit steeply, to several layers. All four functionals put every checked deposition from a halide, a carbonyl or RuO4 too far uphill, by about half of its enthalpy's mean size, so a lack of growth, or etching, may be false even where they agree. This model missed our pass mark against published processes (70% of each outcome right, and temperatures within 50 K, better than guessing their median and 75% in order). So did an earlier version, whose cases guided its changes. It ran at its own doses, on flat faces, and is fitted to no case, but wasn't built blind to any. Growth counted, self-limited or not, at any temperature that the paper tried, unless one foreign solid stayed favoured. The figures are rev-vdW-DF2's. Its new cases are too few for a pass. Of 6 processes that grew the metal, it grew it in 3, but all of those are just old cases with one more dose. In 6 that grew an oxide or a nitride, it grew no metal, but nothing else either. For 7 precursors, its temperatures of decomposition were a mean 219 K from the published ones (42% of the absolute temperature; +162 K with its sign), or 120 K (23%; +40 K) if their carbon can become graphite, against 85 K for guessing their median. Many of the published ones are only upper bounds, and one is disputed. On the old cases, which are no test of the changes, it grew the metal in 19 of the 24 that did (RPBE in 4, and rev-vdW-DF2 in 2 if every adsorbate crowds every other), and wrongly in 3 of the 11 that didn't. It was off by 78 K (16%; +58 K) in 18 lowest reported temperatures of growth, against 47 K for guessing, and by 267 K (50%; +255 K) in 8 of decomposition, or 126 K (24%; +37 K) with graphite, against 86 K. Temperatures outside 50 to 650 °C count as those ends, and without graphite 9 of the 15 precursors didn't decompose below 650 °C. Most of the processes that grew the metal burn the ligands of Ru, Rh or Ir, and none confirms the model's growth from a chloride, or of a silicide or an aluminide. The model also missed our pass mark on published processes for Co, Cu, Ni, Pt, W and four nitrides, with no silicide or aluminide among them. They were listed beforehand, but the model was then changed after runs on closely related cycles, and a few weren't calculated. In rev-vdW-DF2 it grew the metal in 13 of 15 that did (7 if every adsorbate crowds every other, and 4 in RPBE), though two of those were only a Cu precursor's own decomposition. The count stayed at 13 until more of nitrogen's steps were added, which made it 14, but that came after these results had been seen, so the gain is no test. It grew the metal in just 2 of 12 more that had been set aside as poorer tests. It grew a conducting nitride in 2 of 10 that did, and only from 450 °C. Of 28 that gave an oxide, another nitride or nothing, it wrongly grew the conductor in 11 (4 with that crowding), and nothing in 14. With O₂ or O₃ as the only co-reactant, all 12 processes of Co, Cu, Ni and W really gave oxides, but it gave the metal in 7. It was off by a mean 122 K (23% of the absolute temperature; +89 K with its sign) in 11 lowest reported temperatures of growth, most of all on the nitrides, against 79 K for guessing their median. In 11 temperatures of decomposition, many only bounds and none on Cu or Ni, it was off by 264 K (51%; +264 K), or 135 K (26%; +84 K) with graphite, against 66 K. Those figures count as 650 °C the 2 that didn't grow below that, and the 7 that didn't decompose (1 with graphite)."], "members": [{"member": "CoSi₂(110)", "note": "None up to 923 K in RPBE. Perhaps lower in rev-vdW-DF2, r²SCAN+rVV10 and optB88-vdW. Any metal from the precursor by itself grows at this compound face's rates, though it would soon cover the face, so such growth may be false. The precursor's carbon has no sink in the model's main runs, so any that stays shuts the face, and limits the growth by assumption. A lack of deposition by the precursor alone, or a window's upper end, is therefore no sign that it's stable. In the other limit, if its carbon can also become graphite with no barrier, which may be too easy, the precursor alone first goes on depositing at 400 °C in rev-vdW-DF2. Only bare C atoms and chains become graphite, so any other fragments can jam the face, and delay that by over 100 K.", "rev-vdW-DF2": 323.0, "r²SCAN+rVV10": 323.0, "optB88-vdW": 323.0}, {"member": "CoSi₂(111)", "note": "None up to 923 K in RPBE. Any metal from the precursor by itself grows at this compound face's rates, though it would soon cover the face, so such growth may be false. The precursor's carbon has no sink in the model's main runs, so any that stays shuts the face, and limits the growth by assumption. A lack of deposition by the precursor alone, or a window's upper end, is therefore no sign that it's stable. In the other limit, if its carbon can also become graphite with no barrier, which may be too easy, the precursor alone first goes on depositing at 350 °C in rev-vdW-DF2. Only bare C atoms and chains become graphite, so any other fragments can jam the face, and delay that by over 100 K.", "rev-vdW-DF2": 398.0, "r²SCAN+rVV10": 423.0, "optB88-vdW": 423.0}], "agreement": {"margin": 25.0, "all methods": {"on_each_member's_sign": {"agree": 2, "disagree": 0}, "on_each_pair's_order": {"agree": 1, "disagree": 0}}, "r²SCAN+rVV10 against rev-vdW-DF2": {"on_each_member's_sign": {"agree": 2, "disagree": 0}, "on_each_pair's_order": {"agree": 1, "disagree": 0}, "mean_difference": 12.5, "mean_absolute_difference_as_percent_of_the_mean_size": 3.5, "mean_absolute_difference_in_changes_between_members_as_percent_of_their_mean_size": 33.3}, "optB88-vdW against rev-vdW-DF2": {"on_each_member's_sign": {"agree": 2, "disagree": 0}, "on_each_pair's_order": {"agree": 1, "disagree": 0}, "mean_difference": 12.5, "mean_absolute_difference_as_percent_of_the_mean_size": 3.5, "mean_absolute_difference_in_changes_between_members_as_percent_of_their_mean_size": 33.3}}}, {"quantity": "the lowest temperature at which the precursor by itself goes on depositing if its carbon can also become graphite with no barrier, in K", "methods_and_checks": ["Our own mean-field simulations of thermal ALD on one face of the film, every 25 °C from 50 to 650 °C, with rate constants from plane-wave DFT: rev-vdW-DF2's structures and vibrations, and each functional's single points. Doses are 10 Pa of the precursor for 2 s and 100 Pa of each co-reactant for 10 s. optB88-vdW is close kin to rev-vdW-DF2, and RPBE has no dispersion, which can give a molecule a false barrier to landing. The model has only the film's own surface and buries free carbon only where a quantity says so, so it can miss the decomposition that ends a real window. It assumes that by-products never return, so that an uphill cycle can run, that a dose of Si or B limits itself, and that just one layer of a compound film can react in a cycle, and mixes freely. It also assumes that H and a co-reactant's own species don't crowd the precursor's, though in DFT's layers they do. Many windows rest on that, so a note gives rev-vdW-DF2's value with shared crowding where it differs. Each cycle has its own list of steps, whose choice can change a carbon-bearing precursor's growth hundreds of times, and decide whether there is any. A full layer can jam, since a step's products need their whole size in it, which can give a false lack of growth. Growth can be very sensitive to those sizes: making one residue 7% smaller cut one cycle's a hundredfold, and giving fragments that differ only in H their own sizes, in place of one, moved some onsets by over 200 K, in several functionals alike. Growth counts as the film's where it's near its composition, the precursor doesn't go on depositing with its residues, and no one foreign solid stays favoured, with over one atom a nm² of its foreign elements on the face, through all the doses (in unlimited growth, the precursor's) of the last cycle, or of most of the last ones where they swing. One usually is after some dose, so a real film may be impure. Growth doesn't count as self-limited where a longer dose of the precursor, or of a co-reactant with Al or Zn, was found to raise the deposit steeply, to several layers. All four functionals put every checked deposition from a halide, a carbonyl or RuO4 too far uphill, by about half of its enthalpy's mean size, so a lack of growth, or etching, may be false even where they agree. This model missed our pass mark against published processes (70% of each outcome right, and temperatures within 50 K, better than guessing their median and 75% in order). So did an earlier version, whose cases guided its changes. It ran at its own doses, on flat faces, and is fitted to no case, but wasn't built blind to any. Growth counted, self-limited or not, at any temperature that the paper tried, unless one foreign solid stayed favoured. The figures are rev-vdW-DF2's. Its new cases are too few for a pass. Of 6 processes that grew the metal, it grew it in 3, but all of those are just old cases with one more dose. In 6 that grew an oxide or a nitride, it grew no metal, but nothing else either. For 7 precursors, its temperatures of decomposition were a mean 219 K from the published ones (42% of the absolute temperature; +162 K with its sign), or 120 K (23%; +40 K) if their carbon can become graphite, against 85 K for guessing their median. Many of the published ones are only upper bounds, and one is disputed. On the old cases, which are no test of the changes, it grew the metal in 19 of the 24 that did (RPBE in 4, and rev-vdW-DF2 in 2 if every adsorbate crowds every other), and wrongly in 3 of the 11 that didn't. It was off by 78 K (16%; +58 K) in 18 lowest reported temperatures of growth, against 47 K for guessing, and by 267 K (50%; +255 K) in 8 of decomposition, or 126 K (24%; +37 K) with graphite, against 86 K. Temperatures outside 50 to 650 °C count as those ends, and without graphite 9 of the 15 precursors didn't decompose below 650 °C. Most of the processes that grew the metal burn the ligands of Ru, Rh or Ir, and none confirms the model's growth from a chloride, or of a silicide or an aluminide. The model also missed our pass mark on published processes for Co, Cu, Ni, Pt, W and four nitrides, with no silicide or aluminide among them. They were listed beforehand, but the model was then changed after runs on closely related cycles, and a few weren't calculated. In rev-vdW-DF2 it grew the metal in 13 of 15 that did (7 if every adsorbate crowds every other, and 4 in RPBE), though two of those were only a Cu precursor's own decomposition. The count stayed at 13 until more of nitrogen's steps were added, which made it 14, but that came after these results had been seen, so the gain is no test. It grew the metal in just 2 of 12 more that had been set aside as poorer tests. It grew a conducting nitride in 2 of 10 that did, and only from 450 °C. Of 28 that gave an oxide, another nitride or nothing, it wrongly grew the conductor in 11 (4 with that crowding), and nothing in 14. With O₂ or O₃ as the only co-reactant, all 12 processes of Co, Cu, Ni and W really gave oxides, but it gave the metal in 7. It was off by a mean 122 K (23% of the absolute temperature; +89 K with its sign) in 11 lowest reported temperatures of growth, most of all on the nitrides, against 79 K for guessing their median. In 11 temperatures of decomposition, many only bounds and none on Cu or Ni, it was off by 264 K (51%; +264 K), or 135 K (26%; +84 K) with graphite, against 66 K. Those figures count as 650 °C the 2 that didn't grow below that, and the 7 that didn't decompose (1 with graphite)."], "members": [{"member": "CoSi₂(110)", "note": "No temperature can be given in RPBE. With shared crowding, none. Any metal from the precursor by itself grows at this compound face's rates, though it would soon cover the face, so such growth may be false. The precursor's carbon has no sink in the model's main runs, so any that stays shuts the face, and limits the growth by assumption. A lack of deposition by the precursor alone, or a window's upper end, is therefore no sign that it's stable. In the other limit, if its carbon can also become graphite with no barrier, which may be too easy, the precursor alone first goes on depositing at 400 °C in rev-vdW-DF2. Only bare C atoms and chains become graphite, so any other fragments can jam the face, and delay that by over 100 K.", "rev-vdW-DF2": 673.0, "r²SCAN+rVV10": 648.0, "optB88-vdW": 698.0}, {"member": "CoSi₂(111)", "note": "No temperature can be given in RPBE. With shared crowding, none. Any metal from the precursor by itself grows at this compound face's rates, though it would soon cover the face, so such growth may be false. The precursor's carbon has no sink in the model's main runs, so any that stays shuts the face, and limits the growth by assumption. A lack of deposition by the precursor alone, or a window's upper end, is therefore no sign that it's stable. In the other limit, if its carbon can also become graphite with no barrier, which may be too easy, the precursor alone first goes on depositing at 350 °C in rev-vdW-DF2. Only bare C atoms and chains become graphite, so any other fragments can jam the face, and delay that by over 100 K.", "rev-vdW-DF2": 623.0, "r²SCAN+rVV10": 623.0, "optB88-vdW": 573.0}], "agreement": {"margin": 25.0, "all methods": {"on_each_member's_sign": {"agree": 2, "disagree": 0}, "on_each_pair's_order": {"agree": 0, "disagree": 0, "too_close_to_tell": 1}}, "r²SCAN+rVV10 against rev-vdW-DF2": {"on_each_member's_sign": {"agree": 2, "disagree": 0}, "on_each_pair's_order": {"agree": 0, "disagree": 0, "too_close_to_tell": 1}, "mean_difference": -12.5, "mean_absolute_difference_as_percent_of_the_mean_size": 1.9, "mean_absolute_difference_in_changes_between_members_as_percent_of_their_mean_size": 50.0}, "optB88-vdW against rev-vdW-DF2": {"on_each_member's_sign": {"agree": 2, "disagree": 0}, "on_each_pair's_order": {"agree": 1, "disagree": 0}, "mean_difference": -12.5, "mean_absolute_difference_as_percent_of_the_mean_size": 5.8, "mean_absolute_difference_in_changes_between_members_as_percent_of_their_mean_size": 150.0}}}, {"quantity": "the width of the film's window of self-limited growth up to 400 °C, in K (25 for each temperature in it)", "methods_and_checks": ["Our own mean-field simulations of thermal ALD on one face of the film, every 25 °C from 50 to 650 °C, with rate constants from plane-wave DFT: rev-vdW-DF2's structures and vibrations, and each functional's single points. Doses are 10 Pa of the precursor for 2 s and 100 Pa of each co-reactant for 10 s. optB88-vdW is close kin to rev-vdW-DF2, and RPBE has no dispersion, which can give a molecule a false barrier to landing. The model has only the film's own surface and buries free carbon only where a quantity says so, so it can miss the decomposition that ends a real window. It assumes that by-products never return, so that an uphill cycle can run, that a dose of Si or B limits itself, and that just one layer of a compound film can react in a cycle, and mixes freely. It also assumes that H and a co-reactant's own species don't crowd the precursor's, though in DFT's layers they do. Many windows rest on that, so a note gives rev-vdW-DF2's value with shared crowding where it differs. Each cycle has its own list of steps, whose choice can change a carbon-bearing precursor's growth hundreds of times, and decide whether there is any. A full layer can jam, since a step's products need their whole size in it, which can give a false lack of growth. Growth can be very sensitive to those sizes: making one residue 7% smaller cut one cycle's a hundredfold, and giving fragments that differ only in H their own sizes, in place of one, moved some onsets by over 200 K, in several functionals alike. Growth counts as the film's where it's near its composition, the precursor doesn't go on depositing with its residues, and no one foreign solid stays favoured, with over one atom a nm² of its foreign elements on the face, through all the doses (in unlimited growth, the precursor's) of the last cycle, or of most of the last ones where they swing. One usually is after some dose, so a real film may be impure. Growth doesn't count as self-limited where a longer dose of the precursor, or of a co-reactant with Al or Zn, was found to raise the deposit steeply, to several layers. All four functionals put every checked deposition from a halide, a carbonyl or RuO4 too far uphill, by about half of its enthalpy's mean size, so a lack of growth, or etching, may be false even where they agree. This model missed our pass mark against published processes (70% of each outcome right, and temperatures within 50 K, better than guessing their median and 75% in order). So did an earlier version, whose cases guided its changes. It ran at its own doses, on flat faces, and is fitted to no case, but wasn't built blind to any. Growth counted, self-limited or not, at any temperature that the paper tried, unless one foreign solid stayed favoured. The figures are rev-vdW-DF2's. Its new cases are too few for a pass. Of 6 processes that grew the metal, it grew it in 3, but all of those are just old cases with one more dose. In 6 that grew an oxide or a nitride, it grew no metal, but nothing else either. For 7 precursors, its temperatures of decomposition were a mean 219 K from the published ones (42% of the absolute temperature; +162 K with its sign), or 120 K (23%; +40 K) if their carbon can become graphite, against 85 K for guessing their median. Many of the published ones are only upper bounds, and one is disputed. On the old cases, which are no test of the changes, it grew the metal in 19 of the 24 that did (RPBE in 4, and rev-vdW-DF2 in 2 if every adsorbate crowds every other), and wrongly in 3 of the 11 that didn't. It was off by 78 K (16%; +58 K) in 18 lowest reported temperatures of growth, against 47 K for guessing, and by 267 K (50%; +255 K) in 8 of decomposition, or 126 K (24%; +37 K) with graphite, against 86 K. Temperatures outside 50 to 650 °C count as those ends, and without graphite 9 of the 15 precursors didn't decompose below 650 °C. Most of the processes that grew the metal burn the ligands of Ru, Rh or Ir, and none confirms the model's growth from a chloride, or of a silicide or an aluminide. The model also missed our pass mark on published processes for Co, Cu, Ni, Pt, W and four nitrides, with no silicide or aluminide among them. They were listed beforehand, but the model was then changed after runs on closely related cycles, and a few weren't calculated. In rev-vdW-DF2 it grew the metal in 13 of 15 that did (7 if every adsorbate crowds every other, and 4 in RPBE), though two of those were only a Cu precursor's own decomposition. The count stayed at 13 until more of nitrogen's steps were added, which made it 14, but that came after these results had been seen, so the gain is no test. It grew the metal in just 2 of 12 more that had been set aside as poorer tests. It grew a conducting nitride in 2 of 10 that did, and only from 450 °C. Of 28 that gave an oxide, another nitride or nothing, it wrongly grew the conductor in 11 (4 with that crowding), and nothing in 14. With O₂ or O₃ as the only co-reactant, all 12 processes of Co, Cu, Ni and W really gave oxides, but it gave the metal in 7. It was off by a mean 122 K (23% of the absolute temperature; +89 K with its sign) in 11 lowest reported temperatures of growth, most of all on the nitrides, against 79 K for guessing their median. In 11 temperatures of decomposition, many only bounds and none on Cu or Ni, it was off by 264 K (51%; +264 K), or 135 K (26%; +84 K) with graphite, against 66 K. Those figures count as 650 °C the 2 that didn't grow below that, and the 7 that didn't decompose (1 with graphite)."], "members": [{"member": "CoSi₂(110)", "note": "Any metal from the precursor by itself grows at this compound face's rates, though it would soon cover the face, so such growth may be false. The precursor's carbon has no sink in the model's main runs, so any that stays shuts the face, and limits the growth by assumption. A lack of deposition by the precursor alone, or a window's upper end, is therefore no sign that it's stable. In the other limit, if its carbon can also become graphite with no barrier, which may be too easy, the precursor alone first goes on depositing at 400 °C in rev-vdW-DF2. Only bare C atoms and chains become graphite, so any other fragments can jam the face, and delay that by over 100 K.", "rev-vdW-DF2": 0.0, "r²SCAN+rVV10": 0.0, "optB88-vdW": 0.0, "RPBE": 0.0}, {"member": "CoSi₂(111)", "note": "Any metal from the precursor by itself grows at this compound face's rates, though it would soon cover the face, so such growth may be false. The precursor's carbon has no sink in the model's main runs, so any that stays shuts the face, and limits the growth by assumption. A lack of deposition by the precursor alone, or a window's upper end, is therefore no sign that it's stable. In the other limit, if its carbon can also become graphite with no barrier, which may be too easy, the precursor alone first goes on depositing at 350 °C in rev-vdW-DF2. Only bare C atoms and chains become graphite, so any other fragments can jam the face, and delay that by over 100 K.", "rev-vdW-DF2": 0.0, "r²SCAN+rVV10": 0.0, "optB88-vdW": 0.0, "RPBE": 0.0}], "agreement": {"margin": 25.0, "all methods but RPBE": {"on_each_member's_sign": {"agree": 0, "disagree": 0, "too_close_to_tell": 2}, "on_each_pair's_order": {"agree": 0, "disagree": 0, "too_close_to_tell": 1}}, "all methods": {"on_each_member's_sign": {"agree": 0, "disagree": 0, "too_close_to_tell": 2}, "on_each_pair's_order": {"agree": 0, "disagree": 0, "too_close_to_tell": 1}}, "r²SCAN+rVV10 against rev-vdW-DF2": {"on_each_member's_sign": {"agree": 0, "disagree": 0, "too_close_to_tell": 2}, "on_each_pair's_order": {"agree": 0, "disagree": 0, "too_close_to_tell": 1}, "mean_difference": 0.0, "mean_absolute_difference_as_percent_of_the_mean_size": null, "mean_absolute_difference_in_changes_between_members_as_percent_of_their_mean_size": null}, "optB88-vdW against rev-vdW-DF2": {"on_each_member's_sign": {"agree": 0, "disagree": 0, "too_close_to_tell": 2}, "on_each_pair's_order": {"agree": 0, "disagree": 0, "too_close_to_tell": 1}, "mean_difference": 0.0, "mean_absolute_difference_as_percent_of_the_mean_size": null, "mean_absolute_difference_in_changes_between_members_as_percent_of_their_mean_size": null}, "RPBE against rev-vdW-DF2": {"on_each_member's_sign": {"agree": 0, "disagree": 0, "too_close_to_tell": 2}, "on_each_pair's_order": {"agree": 0, "disagree": 0, "too_close_to_tell": 1}, "mean_difference": 0.0, "mean_absolute_difference_as_percent_of_the_mean_size": null, "mean_absolute_difference_in_changes_between_members_as_percent_of_their_mean_size": null}}}]}